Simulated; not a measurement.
{"formula": "In2ZrS3", "space_group": "P2_1/m", "property": "infrared spectrum", "method": {"name": "r²SCAN+rVV10, from the harmonic vibrations at Γ and the Born charges, with the response to a field in r²SCAN", "program": "dft", "known_error": "In our tests of r²SCAN on 200 measured infrared and Raman lines of 41 crystals, half of the frequencies were within 1.6% and nine in ten within 7%, soft ones worst, but no intensity was compared with a measurement."}, "notes": ["By symmetry, the optical modes are 12Ag + 6Bg, seen in Raman spectra alone; and 5Au + 10Bu, seen in infrared spectra alone.", "Only a few kinds of bond are examined in naming a mode's motion, so it may also stretch others.", "The lines are at their harmonic, transverse frequencies. Stability away from Γ wasn't calculated. Intensities are areas, averaged over directions and for a mole of the formula as it's written. A relative one has the largest as 100, and is null where symmetry forbids the line. Brackets give the direction of the field that is absorbed. Only the main shares of the kinetic energy are given."], "caution": "Some of these results are doubtful; see the notes after them.", "values": {"infrared_active_lines": 15, "strongest_line_cm-1": null}, "structure": {"cell": {"a": 8.875, "b": 3.709, "c": 9.068, "beta": 99.95}, "sites": [["In", "2e", -0.0043, 0.25, 0.1807], ["In", "2e", 0.751, 0.25, 0.5501], ["Zr", "2e", 0.4094, 0.25, 0.8257], ["S", "2e", 0.1516, 0.25, 0.6613], ["S", "2e", 0.4959, 0.25, 0.3281], ["S", "2e", 0.6767, 0.25, 0.0057]], "relaxed_in": "r²SCAN+rVV10", "starting_structure": "a guess, made by putting other elements into another crystal's structure, and relaxing or resizing it with learned potentials"}, "ground_state": {"method": "r²SCAN+rVV10", "program": "dft", "energy_above_hull_meV_per_atom": 32, "magnetic_order": "none"}, "notes_on_the_results": {"notes": ["In r²SCAN+rVV10 the least direct gap is only 0.28 eV, under our limit of 0.3 eV, below which the response to a field may not be converged. So the spectrum's numbers are only as calculated, and none but the number of lines counts as a value.", "The Born charges, as means over directions and each element's atoms, are 2.28 for In, 5.18 for Zr and −3.25 for S. A line's dipole needn't follow from the mean Born charges, since their principal values run from 1.69 to 3.06 for In, from 3.07 to 6.79 for Zr and from −4.43 to −1.97 for S.", "The remaining notes are on the crystal's structure and ground state.", "The crystal's relaxation moved far from the starting structure.", "In r²SCAN+rVV10, a gap as narrow as this crystal's is often half the real one, or less."]}, "run_times": {"this_property": ["r²SCAN+rVV10 finite-difference Γ-point phonons with their ground state (12 atoms, 150 k-points): 3.0 min on 16 vCPUs (Intel Xeon).", "r²SCAN DFPT permittivity and Born charges with their ground state (12 atoms, 150 k-points, further k-points of its own for the field's response): 3.2 min on 16 vCPUs (Intel Xeon).", "Together these used 99 vCPU-minutes."]}}